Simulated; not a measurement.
{"property": "segregation of a dopant, solute or vacancy to a planar fault", "host": "GaN", "host_structure": "zinc-blende", "fault": "intrinsic stacking fault on (1 1 1)", "guest": "Zn on a site of Ga, at a charge of −1", "series": ["Guests on sites of Ga at the intrinsic stacking fault on (1 1 1) in zinc-blende GaN"], "definition": "A segregation energy is that of the cell with the guest at a site, less that with it at the reference, 10.1 Å from the fault's middle. A negative one means that the fault binds the guest. The cell has a uniform background of opposite charge, and no free carriers. The record is for this charge alone, which needn't be the stable one. The fault is polar: in r²SCAN an electron's potential energy steps by +0.177 eV across it, as the height rises towards the cation face. So a negative guest lies 0.177 eV higher anywhere above the fault, until free carriers screen the step. Its energies are shifted to count from the crystal on the other side, with the repeated cell's own field taken out. Every method takes r²SCAN's step, so they agree more than they otherwise would.", "method": "r²SCAN, with plane waves and PAW, in a fixed periodic cell of 192 sites, in which the faults lie 21 Å apart and the guest 11.0 Å from its images. The learned potential PET-MAD, which knows no charge, relaxed 24 starts, with the guest or its neighbours pushed off each site. r²SCAN relaxed every atom, from each ideal site, shaken and without symmetry. The plane waves faded out smoothly about a cutoff of 510 eV, with Gaussian smearing of 0.01 eV, and energies are taken to zero width. The k-mesh was 2×2×1, shifted off Γ. The DFT code's search for lower electronic states ran on each final structure, and included magnetic ones. HSE06 and PBEsol repeated the main sites as single points on r²SCAN's structures, at 480 and 480 eV. The structures were scaled by 1.000 for PBEsol, which brings the pure host to that functional's own volume. There is no spin–orbit coupling, and no vibration or temperature. Neighbours are listed out to 2.38 Å, or to 1.22 times the nearest one's distance if that is more.", "known_errors": "No segregation energy has been checked against a measurement. Wider or longer cells moved ten guests' energies by 0.003 eV (3%) on average, and at most by 0.019. A search with about three times the starts, and harder shakes, changed one of 32 cases drawn at random by over 0.01 eV: an interstitial H, by 0.08. None of those guests had a lone pair.", "segregation_energy_on_the_site_nearest_the_fault's_middle_eV": {"r2SCAN": 0.106, "HSE06": 0.105, "PBEsol": 0.109}, "agreement": "The methods agree on the sign. They span 0.004, or 4% of their mean size.", "lowest_site_near_the_fault": {"height_ang": -4.87, "segregation_energy_eV": {"r2SCAN": -0.004, "HSE06": -0.01, "PBEsol": 0.0}}, "sites": [{"height_ang": 0.32, "segregation_energy_eV": {"r2SCAN": 0.106, "HSE06": 0.105, "PBEsol": 0.109}, "r2SCAN": {"without_the_guest": {"stacking": "hexagonal", "neighbours_ang": "4 N at 1.947", "bader_charge_e": 1.67}, "neighbours_ang": "4 N at 2.019", "move_off_the_site_ang": 0.01, "bader_charge_e": 1.12, "gap_on_a_mesh_that_misses_the_band_edges_eV": 2.7}}, {"height_ang": -2.27, "segregation_energy_eV": {"r2SCAN": 0.015, "HSE06": 0.01, "PBEsol": 0.019}, "r2SCAN": {"without_the_guest": {"stacking": "hexagonal", "neighbours_ang": "4 N at 1.948", "bader_charge_e": 1.66}, "neighbours_ang": "3 N at 2.016, 1 N at 2.022", "move_off_the_site_ang": 0.0, "bader_charge_e": 1.11, "gap_on_a_mesh_that_misses_the_band_edges_eV": 2.76}}, {"height_ang": 2.92, "segregation_energy_eV": {"r2SCAN": 0.177}, "r2SCAN": {"without_the_guest": {"stacking": "cubic", "neighbours_ang": "4 N at 1.947", "bader_charge_e": 1.66}, "neighbours_ang": "4 N at 2.020", "move_off_the_site_ang": 0.01, "bader_charge_e": 1.12, "gap_on_a_mesh_that_misses_the_band_edges_eV": 2.65}}, {"height_ang": -4.87, "segregation_energy_eV": {"r2SCAN": -0.004, "HSE06": -0.01, "PBEsol": 0.0}, "r2SCAN": {"without_the_guest": {"stacking": "cubic", "neighbours_ang": "4 N at 1.948", "bader_charge_e": 1.66}, "neighbours_ang": "3 N at 2.016, 1 N at 2.025", "move_off_the_site_ang": 0.0, "bader_charge_e": 1.11, "gap_on_a_mesh_that_misses_the_band_edges_eV": 2.8}}, {"height_ang": 8.11, "segregation_energy_eV": {"r2SCAN": 0.177}, "r2SCAN": {"without_the_guest": {"stacking": "cubic", "neighbours_ang": "4 N at 1.948", "bader_charge_e": 1.66}, "neighbours_ang": "3 N at 2.016, 1 N at 2.023", "move_off_the_site_ang": 0.0, "bader_charge_e": 1.11, "gap_on_a_mesh_that_misses_the_band_edges_eV": 2.71}}, {"height_ang": -10.06, "role": "the reference", "stands_at_eV": 0.0, "r2SCAN": {"without_the_guest": {"stacking": "cubic", "neighbours_ang": "4 N at 1.948", "bader_charge_e": 1.66}, "neighbours_ang": "3 N at 2.016, 1 N at 2.023", "move_off_the_site_ang": 0.0, "bader_charge_e": 1.11, "gap_on_a_mesh_that_misses_the_band_edges_eV": 2.78}}], "clean_fault_r2SCAN": {"energy_mJ_per_m2": -52.3, "expansion_along_the_normal_ang": -0.007, "volume_for_each_site_ang3": 11.38}, "perfect_crystal_r2SCAN": {"space_group": "F-43m (216)", "unstrained_cell_to_which_the_indices_refer": {"a_ang": 4.499, "b_ang": 4.499, "c_ang": 4.499, "alpha": 90.0, "beta": 90.0, "gamma": 90.0}, "bulk_modulus_at_fixed_shape_and_sites_GPa": 196, "unstrained_gap_eV": 2.18}, "structures_r2SCAN": {"about": "The atoms are those nearest the guest, in Å from it, with z along the fault's normal.", "cell_ang": [[9.543, -5.51, 0.0], [0.0, 11.019, 0.0], [0.0, 0.0, 20.771]], "at_a_height_of_0.32_ang": ["Zn 0.000 0.000 0.000", "N 0.000 0.000 2.017", "N -1.649 -0.952 -0.677", "N 0.000 1.904 -0.677", "N 1.649 -0.952 -0.677", "Ga -1.578 -0.911 2.581", "Ga 1.578 -0.911 2.581", "Ga 0.000 1.822 2.581", "Ga -1.592 -0.919 -2.583", "Ga 0.000 1.838 -2.583", "Ga 1.576 2.750 -0.014", "Ga 1.591 -0.919 -2.583", "Ga 3.170 -0.010 -0.014", "Ga -1.594 -2.740 -0.014", "Ga 1.594 -2.740 -0.014", "Ga -3.170 -0.010 -0.014", "Ga -1.576 2.750 -0.014", "N 0.000 0.000 -3.254"], "at_the_reference": ["Zn 0.000 0.000 0.000", "N 1.647 0.951 -0.671", "N 0.000 -1.902 -0.671", "N -1.646 0.951 -0.671", "N 0.000 0.000 2.023", "Ga -1.577 -0.911 2.592", "Ga 0.000 1.821 2.591", "Ga 1.594 0.920 -2.579", "Ga 1.577 -0.911 2.592", "Ga 0.000 -1.840 -2.579", "Ga -1.593 0.920 -2.579", "Ga -3.169 0.010 -0.008", "Ga 1.594 2.740 -0.008", "Ga 3.170 0.010 -0.008", "Ga -1.576 -2.751 -0.008", "Ga 1.576 -2.750 -0.008", "Ga -1.593 2.740 -0.008"]}, "run_times": ["r²SCAN relaxation of the perfect crystal, in the DFT code (2 atoms): 8 s on 8 vCPUs (AMD EPYC).", "r²SCAN relaxation of a fault, with single points of it and of the perfect crystal, in the DFT code, 2 runs (16 to 34 atoms): 32 to 112 s each on 16 vCPUs (AMD EPYC).", "a search of a guest's sites and forms on the learned potential PET-MAD (192 atoms): 88 s on 16 vCPUs (Intel Xeon).", "r²SCAN runs of the wide cell without a guest, in the DFT code, 2 runs (192 atoms): 19 to 72 s each on 16 vCPUs (AMD EPYC).", "r²SCAN relaxation and single point of a guest at one site, in the DFT code, 6 runs (192 atoms): 272 to 695 s each on 16 vCPUs (AMD EPYC, Intel Xeon).", "HSE06 single points on r²SCAN's structures, in the DFT code (192 atoms): 68 s on one H100.", "PBEsol search for the perfect crystal's volume, in the DFT code (2 atoms): 4 s on 8 vCPUs (AMD EPYC).", "PBEsol single points on r²SCAN's structures, in the DFT code, 4 runs (192 atoms): 118 to 391 s each on 16 vCPUs (AMD EPYC, Intel Xeon)."]}